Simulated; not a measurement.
{"series": "Adsorption of ZnEt2 on monoclinic HfO₂(-111)", "what_changes": "how the surface is ended", "about": "These values are gathered from the members' own records, and the series may have further members that aren't given here. A pair of members is compared in the methods that have both. The methods disagree on it if two put it in opposite orders, each by more than any stated margin, and it's otherwise too close to tell if one is within that margin. Signs are counted likewise. A percentage is null where the mean size is within the margin. Agreement between methods doesn't show that they're right.", "quantities": [{"quantity": "adsorption energy, in eV", "methods_and_checks": ["Plane-wave PAW DFT, with one adsorbate in a periodic slab's cell. A learned potential proposed the poses, r²SCAN+rVV10 relaxed the best, and the other functionals took its lowest structure, which they relaxed again on metals and left as it was elsewhere, so another form may be lower in them. Each value is for the lowest structure found in which the adsorbate stays whole, counted from the clean slab and the free adsorbate, and is negative for binding. A member that reacted in every start, or in effect in its lowest structure, is missing. Reactions weren't searched for and no barrier was calculated, so a member with no remark on a lower product may be only metastable too. Members can also differ in their cell, as each one's coverage shows, and unlike surfaces in their slab's thickness and in how fully they're ended."], "members": [{"member": "bare monoclinic HfO₂(-111)", "note": "0.8 per nm²; Zn bonded to the surface's O at 2.08 Å; its class is unchecked against measurements", "r²SCAN+rVV10": -1.64, "rev-vdW-DF2": -1.08, "RPBE-D3": -0.93, "HSE06-D3": -1.67, "ωB97M-V": -1.65}, {"member": "chlorinated monoclinic HfO₂(-111), with 2.3 terminal Cl and 6.9 bridging Cl per nm²", "note": "0.8 per nm²; no bond to the surface; its class is unchecked against measurements", "r²SCAN+rVV10": -0.55, "rev-vdW-DF2": -0.47, "RPBE-D3": -0.53, "HSE06-D3": -0.68, "ωB97M-V": -0.62}, {"member": "fluorinated monoclinic HfO₂(-111), with 18.3 F per nm²", "note": "0.8 per nm²; H bonded to the surface's Hf at 2.31 Å, with 1 Hf–F bond of the slab opened; counted from a metastable form of the clean slab; its class is unchecked against measurements", "r²SCAN+rVV10": -0.66, "rev-vdW-DF2": -0.43, "RPBE-D3": -0.47, "HSE06-D3": -0.73, "ωB97M-V": -0.63}, {"member": "hydroxylated monoclinic HfO₂(-111), with 2.3 terminal OH and 2.3 bridging OH per nm²", "note": "0.8 per nm²; C bonded to the surface's Hf at 2.61 Å; its class is unchecked against measurements", "r²SCAN+rVV10": -1.6, "rev-vdW-DF2": -1.03, "RPBE-D3": -0.89, "HSE06-D3": -1.62, "ωB97M-V": -1.6}, {"member": "hydroxylated monoclinic HfO₂(-111), with 2.3 terminal OH, 2.3 bridging OH and 2.3 H₂O per nm²", "note": "0.8 per nm²; Zn bonded to the surface's O at 2.19 Å; its class is unchecked against measurements", "r²SCAN+rVV10": -1.06, "rev-vdW-DF2": -0.63, "RPBE-D3": -0.65, "HSE06-D3": -1.06, "ωB97M-V": -1.02}], "agreement": {"margin": 0.05, "all methods": {"on_each_member's_sign": {"agree": 5, "disagree": 0}, "on_each_pair's_order": {"agree": 8, "disagree": 1, "too_close_to_tell": 1}}, "rev-vdW-DF2 against r²SCAN+rVV10": {"on_each_member's_sign": {"agree": 5, "disagree": 0}, "on_each_pair's_order": {"agree": 8, "disagree": 0, "too_close_to_tell": 2}, "mean_difference": 0.374, "mean_absolute_difference_as_percent_of_the_mean_size": 33.9, "mean_absolute_difference_in_changes_between_members_as_percent_of_their_mean_size": 42.0}, "RPBE-D3 against r²SCAN+rVV10": {"on_each_member's_sign": {"agree": 5, "disagree": 0}, "on_each_pair's_order": {"agree": 8, "disagree": 1, "too_close_to_tell": 1}, "mean_difference": 0.408, "mean_absolute_difference_as_percent_of_the_mean_size": 37.0, "mean_absolute_difference_in_changes_between_members_as_percent_of_their_mean_size": 60.9}, "HSE06-D3 against r²SCAN+rVV10": {"on_each_member's_sign": {"agree": 5, "disagree": 0}, "on_each_pair's_order": {"agree": 8, "disagree": 0, "too_close_to_tell": 2}, "mean_difference": -0.05, "mean_absolute_difference_as_percent_of_the_mean_size": 4.5, "mean_absolute_difference_in_changes_between_members_as_percent_of_their_mean_size": 9.9}, "ωB97M-V against r²SCAN+rVV10": {"on_each_member's_sign": {"agree": 5, "disagree": 0}, "on_each_pair's_order": {"agree": 8, "disagree": 0, "too_close_to_tell": 2}, "mean_difference": -0.002, "mean_absolute_difference_as_percent_of_the_mean_size": 2.7, "mean_absolute_difference_in_changes_between_members_as_percent_of_their_mean_size": 8.3}}}]}